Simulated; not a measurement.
{"property": "local vibrational modes of a defect", "host": "α-quartz SiO₂", "formula": "SiO2", "defect": "Al on a site of Si paired with an interstitial Cu", "symbol": "Al_Si–Cu_i", "charge": "+1", "space_group_of_the_host": "P3_221", "series": ["Local modes of Al on a site of Si paired with another defect, in α-quartz SiO₂", "Local modes of Al_Si–Cu_i in α-quartz SiO₂, by charge", "Local modes of Al_Si–Cu_i(+1) across hosts"], "method": "Every value is calculated by DFT, and not measured, in the plane-wave PAW program VASP 6.6.1, and is in the meta-GGA r²SCAN unless it's under another method's name. The cell has 72 sites, on the lattice of r²SCAN in our DFT code, with one mean-value k-point, a cutoff of 500 eV and the PAW files Al, Cu_GW, O_GW_new and Si. Its charge has a uniform background, and its forces no correction for that. Each run began with a rough one in PBEsol, from neutral atoms, whose mismatch in charge can set off a BRMIX warning there. The form and spin that it starts from were the lowest at this charge in HSE06, in a search of many sites, shapes and spins in our DFT code, on an earlier build, in which this charge is stable for some Fermi levels. That leaves out states whose carrier spreads into the host's bands. Such a search misses a lower form in about 4% of cases. r²SCAN relaxed that start, and moved the light atom (Al#1) by ±0.02 Å along three axes. The other force constants began as the perfect supercell's in r²SCAN, with guessed springs for new bonds. Those that a local mode needs were then calculated, by further moves along it, until at least 95% of it lay along calculated moves. That analysis is by our own code. To compare methods, the screened hybrid HSE06 and the GGAs PBEsol and RPBE were each set to relax the defect in that cell, and to move it there along the highest of those modes, up to three (only the highest of a degenerate set), allowing for a small change in their shape. All keep that one lattice. Each method's own would change its values. There is no dispersion term, spin–orbit coupling, temperature or zero-point expansion of the lattice.", "lab_check": "For modes of heavier atoms, r²SCAN passed a check against 45 measured lines in semiconductors, with none in an oxide. It found no mode for one. Its harmonic values of the rest were 2.0% off on average and 9% at worst, and its changes between defects in one host were 8% off, with the right sign in 269 of the 270 that were over 3%. HSE06 was about 2% off, and PBEsol and RPBE 3 to 4% too low. Over both H and heavier atoms, 45 isotope shifts were 4.6% off. Most of the measured lines were read in abstracts, reviews and tables, and no mode in a gap of the host's bands was among them.", "known_error": "In 95 defects in oxides, nitrides and other crystals with wide gaps, a cell of about twice this size changed local modes by 0.5% on average and 2.6% at most, but for one that relaxed otherwise. A 2×2×2 k-mesh changed those of about 120 defects by 0.2% on average and 3% at most. Harder PAW files at 950 eV changed 115 defects' modes by 0.5% on average and 7% at most. Moving every atom changed three defects' by at most 0.2%. A mode near a band's edge can count as local in one cell and not in another, and one can be missed if it's weakly localised, above all in a gap, or if it lies mostly on a displaced neighbour. Under 1,000 cm⁻¹ HSE06's values, which come from its forces, are now and then rough. ", "definitions": "A local mode here lies outside the perfect crystal's phonon bands (over 1% above their top, or in a gap and 2.5% clear of them), and has at least 30% of its kinetic energy on the light atoms and their neighbours. The defect's other atoms may have modes of their own, which are given apart, and only where they were calculated and lie over 2% above the bands. The point group is that of the atoms within about 3 Å of the defect, to 0.05 Å. Modes that it makes degenerate are given as one, at their mean, since the cell's shape and its k-points can split them, and can lower the point group too. Wavenumbers are harmonic unless they're called anharmonic, and are for each element's commonest isotope. Whether a mode shows in infrared absorption or Raman scattering isn't calculated. A light atom's force constants and own wavenumbers are with every other atom held, along its three principal axes, and aren't lines of a spectrum. Its quartiles are those of the wavenumbers among which its kinetic energy along that axis is shared once all atoms move. Inside the host's bands these are rough, since they rest mostly on the perfect crystal's force constants, and are no sharp lines. A small v is a vacancy.", "notes": ["In the run with a net spin of 3 μB the energy stopped changing before the density was self-consistent, so that energy is rough."], "structure_in_r²SCAN": {"shape": "One Cu lies between the sites, with 3 O at 1.84 to 1.98 Å. One Al lies on a 4-fold site of Si, with 4 O at 1.68 to 1.81 Å. Those two atoms are 2.67 Å apart.", "point_group": "C1", "atoms_Å": {"Al#1": "0.000 0.000 0.000", "O#2": "-0.674 1.364 -0.714", "O#3": "1.560 0.097 0.636", "O#4": "-0.165 -1.551 -0.922", "O#5": "-1.154 -0.633 1.248", "Cu#6": "-1.072 -2.364 0.634", "Si#7": "0.825 -2.563 -1.768", "Si#8": "-2.661 -0.447 1.883"}, "largest_force_left_eV/Å": 0.01}, "electrons_in_r²SCAN": {"net_spin_μB": 1, "moments_in_the_atoms'_spheres_μB": {"O#4": 0.11, "O#5": 0.08, "Cu#6": 0.64}, "least_gap_within_one_spin_at_the_k_point_eV": 1.32, "energies_of_other_net_spins_above_it_unrelaxed_eV": {"3 μB": 6.41}}, "top_of_the_host's_phonon_bands_in_r²SCAN": "1226 cm⁻¹, from the force constants of a perfect cell of 144 sites. Those lack the long-range field of the longest longitudinal optical waves, which may lie higher, or in a gap. Without that field a gap among the optical bands can also close, and a mode in it then isn't listed.", "local_modes": [{"r²SCAN_wavenumber_cm⁻¹": 962, "degeneracy": 1, "lies": "in the gap between the host's phonon bands, from 861 to 1062 cm⁻¹", "motion": "It's mostly a motion of other atoms, with under a tenth of its kinetic energy on Al#1.", "shares_of_its_kinetic_energy": {"O#5": 0.4, "O#4": 0.28, "Si#8": 0.13, "Si#7": 0.09}, "moves_for_a_longest_of_1": {"Al#1": "0.08 0.13 -0.02", "O#2": "0.06 -0.03 0.06", "O#3": "-0.07 0.05 -0.09", "O#4": "0.37 -0.56 -0.50", "O#5": "-0.84 0.08 0.54", "Si#7": "-0.19 0.25 0.18", "Si#8": "0.39 -0.02 -0.18"}, "changes_of_bonds_with_those_moves": {"Al#1–O#2": -0.16, "Al#1–O#3": -0.17, "Al#1–O#4": 0.81, "Al#1–O#5": 0.99}, "by_method_cm⁻¹": {"r²SCAN": 962, "HSE06": 980, "PBEsol": 931, "RPBE": 916}, "methods'_range_as_%_of_their_mean": 6.7}, {"r²SCAN_wavenumber_cm⁻¹": 904, "degeneracy": 1, "lies": "in the gap between the host's phonon bands, from 861 to 1062 cm⁻¹, but so near them that the longest longitudinal optical waves, which the cell lacks, may reach it", "motion": "It's mostly a motion of other atoms, with under a tenth of its kinetic energy on Al#1.", "shares_of_its_kinetic_energy": {"O#4": 0.38, "O#5": 0.27, "Si#7": 0.16, "Si#8": 0.11}, "moves_for_a_longest_of_1": {"Al#1": "-0.06 0.08 0.12", "O#4": "0.45 -0.72 -0.54", "O#5": "0.74 -0.02 -0.39", "Si#7": "-0.24 0.35 0.25", "Si#8": "-0.38 -0.01 0.17"}, "changes_of_bonds_with_those_moves": {"Al#1–O#4": 0.96, "Al#1–O#5": -0.82}, "by_method_cm⁻¹": {"r²SCAN": 904, "HSE06": 915, "PBEsol": 881, "RPBE": 868}, "methods'_range_as_%_of_their_mean": 5.3}], "light_atoms_in_r²SCAN": [{"atom": "Al#1", "neighbours_Å": {"O#2": 1.68, "O#3": 1.687, "O#4": 1.812, "O#5": 1.814}, "principal_axes": [{"axis": "-0.72 0.52 -0.47", "force_constant_eV/Å²": 45.3, "own_wavenumber_cm⁻¹": 675, "quartiles_cm⁻¹": [370, 600, 770]}, {"axis": "0.60 0.80 -0.02", "force_constant_eV/Å²": 30.3, "own_wavenumber_cm⁻¹": 552, "quartiles_cm⁻¹": [300, 530, 700]}, {"axis": "-0.36 0.29 0.88", "force_constant_eV/Å²": 15.1, "own_wavenumber_cm⁻¹": 390, "quartiles_cm⁻¹": [240, 310, 440]}]}], "bonds_by_method_Å": {"mean from Al#1 to O#2 and O#3": {"r²SCAN": 1.684, "HSE06": 1.679, "PBEsol": 1.692, "RPBE": 1.695}}, "host_crystal": {"primitive_cell_Å": ["4.9192 0.0000 0.0000", "-2.4596 4.2602 0.0000", "0.0000 0.0000 5.4160"], "supercell_matrices": {"72 sites": [[-1, -2, -1], [1, 2, -1], [2, 0, -1]]}}, "run_times": ["r²SCAN relaxation, force constants and local modes, in VASP, in the small cell (73 atoms): 3,743 s on 16 vCPUs (Intel Xeon).", "HSE06 relaxation and displacements, in VASP, in the small cell (73 atoms): 10,677 s on 32 vCPUs (Intel Xeon).", "PBEsol relaxation and displacements, in VASP, in the small cell (73 atoms): 858 s on 16 vCPUs (AMD EPYC).", "RPBE relaxation and displacements, in VASP, in the small cell (73 atoms): 756 s on 16 vCPUs (AMD EPYC).", "r²SCAN single point at another spin, in VASP, in the small cell (73 atoms): 413 s on 16 vCPUs (AMD EPYC)."]}